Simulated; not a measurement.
{"series": "Adsorption of H on H-ended (100) faces", "what_changes": "the semiconductor", "about": "These values are gathered from the members' own records, and the series may have further members that aren't given here. A pair of members is compared in the methods that have both. The methods disagree on it if two put it in opposite orders, each by more than any stated margin, and it's otherwise too close to tell if one is within that margin. Signs are counted likewise. A percentage is null where the mean size is within the margin. Agreement between methods doesn't show that they're right.", "quantities": [{"quantity": "adsorption energy, in eV", "methods_and_checks": ["Plane-wave PAW DFT, with one adsorbate in a periodic slab's cell. A learned potential proposed the poses, r²SCAN+rVV10 relaxed the best, and the other functionals took its lowest structure, which they relaxed again on metals and left as it was elsewhere, so another form may be lower in them. Each value is for the lowest structure found in which the adsorbate stays whole, counted from the clean slab and the free adsorbate, and is negative for binding. A member that reacted in every start, or in effect in its lowest structure, is missing. Reactions weren't searched for and no barrier was calculated, so a member with no remark on a lower product may be only metastable too. Members can also differ in their cell, as each one's coverage shows, and unlike surfaces in their slab's thickness and in how fully they're ended."], "members": [{"member": "diamond(100)-(2×1), with one H on each dimer atom", "note": "1.0 per nm²; H bonded to the surface's C at 1.09 Å, with 1 C–C bond of the slab opened; its class is unchecked against measurements", "r²SCAN+rVV10": -0.85, "rev-vdW-DF2": -0.71, "RPBE-D3": -0.68, "HSE06-D3": -0.65, "ωB97M-V": -0.6}, {"member": "Si(100)-(2×1), with one H on each dimer atom", "note": "0.8 per nm²; H bonded to the surface's Si at 1.50 Å, with 1 Si–Si bond of the slab opened; its class is unchecked against measurements", "r²SCAN+rVV10": -1.31, "rev-vdW-DF2": -1.36, "RPBE-D3": -1.3, "HSE06-D3": -1.24, "ωB97M-V": -1.25}, {"member": "Si₀.₅Ge₀.₅(100)-(2×1), with one H on each dimer atom", "note": "0.8 per nm²; H bonded to the surface's Si at 1.49 Å, with 1 Ge–Si bond of the slab opened; its class is unchecked against measurements", "r²SCAN+rVV10": -1.48, "rev-vdW-DF2": -1.59, "RPBE-D3": -1.52, "HSE06-D3": -1.41, "ωB97M-V": -1.5}, {"member": "Ge(100)-(2×1), with one H on each dimer atom", "note": "0.8 per nm²; H bonded to the surface's Ge at 1.54 Å, with 1 Ge–Ge bond of the slab opened; the search also met a lower product of a reaction, at -1.53 eV in r²SCAN+rVV10; its class is unchecked against measurements", "r²SCAN+rVV10": -1.35, "rev-vdW-DF2": -1.43, "RPBE-D3": -1.38, "HSE06-D3": -1.28, "ωB97M-V": -1.37}, {"member": "GaAs(100)-(2×2), ending in As dimers with one H each", "note": "0.8 per nm²; H bonded to the surface's As at 1.51 Å, with 1 As–As bond of the slab opened; the search also met a lower product of a reaction, at -1.62 eV in r²SCAN+rVV10; its class is unchecked against measurements", "r²SCAN+rVV10": -1.59, "rev-vdW-DF2": -1.6, "RPBE-D3": -1.52, "HSE06-D3": -1.51, "ωB97M-V": -1.65}, {"member": "InP(100)-(2×2), ending in P dimers with one H each", "note": "0.7 per nm²; H bonded to the surface's P at 1.41 Å; this state may have a partly filled band, so its energy may depend more than usual on the coverage; its class is unchecked against measurements; its own record has a doubt", "r²SCAN+rVV10": -1.62, "rev-vdW-DF2": -1.93, "RPBE-D3": -1.66, "HSE06-D3": -1.46}], "agreement": {"margin": 0.05, "all methods": {"on_each_member's_sign": {"agree": 6, "disagree": 0}, "on_each_pair's_order": {"agree": 11, "disagree": 0, "too_close_to_tell": 4}}, "rev-vdW-DF2 against r²SCAN+rVV10": {"on_each_member's_sign": {"agree": 6, "disagree": 0}, "on_each_pair's_order": {"agree": 12, "disagree": 0, "too_close_to_tell": 3}, "mean_difference": -0.07, "mean_absolute_difference_as_percent_of_the_mean_size": 8.5, "mean_absolute_difference_in_changes_between_members_as_percent_of_their_mean_size": 53.5}, "RPBE-D3 against r²SCAN+rVV10": {"on_each_member's_sign": {"agree": 6, "disagree": 0}, "on_each_pair's_order": {"agree": 12, "disagree": 0, "too_close_to_tell": 3}, "mean_difference": 0.0233, "mean_absolute_difference_as_percent_of_the_mean_size": 4.4, "mean_absolute_difference_in_changes_between_members_as_percent_of_their_mean_size": 29.5}, "HSE06-D3 against r²SCAN+rVV10": {"on_each_member's_sign": {"agree": 6, "disagree": 0}, "on_each_pair's_order": {"agree": 12, "disagree": 0, "too_close_to_tell": 3}, "mean_difference": 0.108, "mean_absolute_difference_as_percent_of_the_mean_size": 7.9, "mean_absolute_difference_in_changes_between_members_as_percent_of_their_mean_size": 19.3}, "ωB97M-V against r²SCAN+rVV10": {"on_each_member's_sign": {"agree": 5, "disagree": 0}, "on_each_pair's_order": {"agree": 9, "disagree": 0, "too_close_to_tell": 1}, "mean_difference": 0.042, "mean_absolute_difference_as_percent_of_the_mean_size": 6.2, "mean_absolute_difference_in_changes_between_members_as_percent_of_their_mean_size": 42.4}}}]}